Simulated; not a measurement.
{"property": "how strain changes a point defect's energies", "host": "α-quartz", "formula": "SiO2", "defect": "Zr on a site of Si paired with an interstitial O", "symbol": "Zr_Si–O_i", "method": "Plane-wave PAW DFT, in a supercell of 144 sites with one k-point away from Γ, Gaussian smearing of 0.01 eV and no symmetry, at 0 K and without vibrations, dispersion or spin–orbit coupling. Each charge starts from its own lowest site, structure and spin, which a search of many sites, rebonded shapes and random moves had found in r²SCAN and HSE06, without strain and with an older build. HSE06 relaxed the atoms to 0.005 eV/Å without strain, and to 0.01 at each strain of the series. DD-r²SCAN and r²SCAN each moved the atoms again, without strain. Each method has its own lattice and elastic constants, and its cutoff's middle is 510 eV in HSE06, 570 eV in DD-r²SCAN and 570 eV in r²SCAN. DD-r²SCAN is a dielectric-dependent global hybrid on r²SCAN, whose 41.7% of exact exchange is the inverse of r²SCAN's optical permittivity. G₀W₀ gives only the slope of the host's gap, on r²SCAN's orbitals and lattice and among 4×4×2 k-points, and warned that its gap or screening isn't converged. Each relaxed cell was searched for lower electronic states, with an open shell's net spin held. A strained one starts from the unstrained structure and magnetic order, so another form may come lower under strain. Dipoles come from the stress less the perfect supercell's, averaged over the defect's own symmetry. Charged formation energies have Kumagai and Oba's correction, with r²SCAN's static permittivity and its slope in the strain. Their dipoles take the band edge's own slope, in place of the program's estimated offset.", "known_error": "Against measurements, and as a share of their mean size, HSE06 missed the volumes of 12 dopants in Si, Ge, GaAs and diamond by 20% on average, the pressure shifts of 16 levels in Si, Ge, GaAs and InP by 19%, and the traceless dipoles of 6 defects in Si and diamond by 26%, with every clear sign right. Most of those levels' shifts are largely the band's own. No other host was checked, and so no oxide or nitride.", "definitions": "Strain and stress are positive in tension. The conventional cell's a lies along x and its b in the plane of x and y, and tensors are listed as xx, yy, zz, yz, xz and xy. The elastic dipole is minus the formation energy's slope in the strain, with the atoms' chemical potentials fixed. The relaxation volume is that energy's slope in the pressure, where 1 Å³ is 6.24 meV/GPa. It's the crystal's change of volume at a fixed number of sites. An atom's listed neighbours are only its nearest, and may leave out bonds that are over about a tenth longer. A charged defect's values depend on where its electrons go, and have the Fermi level tied to the valence band's top unless they name the conduction band. Where a strain splits either edge, dipoles and slopes take its mean, while the series takes the highest valence state and the lowest conduction one. Under biaxial strain the crystal is a film on the named plane with a free face, and under uniaxial stress a bar along the named direction with free sides, both by linear elasticity. Slopes are for the printed orientation under each equivalent plane or direction. The series takes at each sign the one that lowers the energy most, as if the defect could turn. Each charge is oriented and turned by itself, so the difference of two charges' printed slopes needn't be a level's. The values hold only for the printed form and its copies under the host's symmetry. Any form on an unlike site or along an unlike bond wasn't strained, though it can lie close in energy and have slopes of the other sign.", "notes": ["In this host relaxation volumes, and the slopes that follow from them, can depend on the supercell's size. In r²SCAN a larger supercell changed 5 of 14 tested states' relaxation volumes in this host by 12 to 26%.", "A charged state's volume from the pressure series' energies is rough in this host. A level that involves a strongly relaxed state can depend on the cell. ", "By the search it can also take the charge +1 and +2, at which it wasn't strained.", "All the methods share a supercell and k-point that needn't have the host's symmetry. Where an unpaired electron has nearly equal orbitals to choose from, that can pick one or turn the dipole.", "In HSE06 even the far atoms around the charge -2 moved by a mean 0.10 Å, so its dipole probably depends on the supercell.", "At a biaxial strain of +2% in HSE06, the charge -2 may have changed its form, as an atom moved 0.56 Å."], "host_crystal": {"space_group": "P3_221", "a_b_c_Å": {"HSE06": [4.982, 4.982, 5.467], "DD-r²SCAN": [4.904, 4.904, 5.392], "r²SCAN": [4.919, 4.919, 5.416]}, "volume_per_atom_Å3": {"HSE06": 13.06, "DD-r²SCAN": 12.48, "r²SCAN": 12.61}, "bulk_modulus_GPa": {"HSE06": 32, "DD-r²SCAN": 36, "r²SCAN": 38}, "elastic_constants_in_HSE06_GPa": {"C11": 87, "C12": -3, "C13": 7, "C14": 20, "C24": -20, "C33": 94, "C44": 55, "C56": 20, "C66": 45}, "band_gap_eV": {"HSE06": 7.7, "DD-r²SCAN": 10.63, "r²SCAN": 6.61}, "gap_under_pressure_meV_per_GPa": {"HSE06": 105.0, "DD-r²SCAN": 129.0, "r²SCAN": 93.1, "G₀W₀": 77.2}, "dipole_to_add_per_unit_charge_for_the_conduction_band_in_HSE06_eV": [3.5, 3.5, 3.0, 0.0, 0.0, 0.0]}, "states": [{"charge": 0, "net_spin_μB": 0, "structure_in_HSE06": {"point_group_within_0.1_Å": "1", "in_words": "One Zr has 5 O at 1.92 to 2.16 Å, and lies on a site of Si, which in the perfect crystal has 4 neighbours at a mean 1.61 Å. One O lies between the sites, with 1 O at 1.47 Å and 1 Zr at 2.02 Å. One O has 1 O at 1.47 Å and 1 Si at 1.68 Å, and lies 0.71 Å from a site of O, which in the perfect crystal has 2 neighbours at a mean 1.61 Å. The host's other largest moves are O by 0.48 Å, Si by 0.40 Å, O by 0.39 Å and O by 0.39 Å.", "nearest_atoms_Å": ["Zr 0.76 1.07 0.26", "O -0.06 -0.78 0.40", "O -0.67 -0.17 -0.79", "Si -0.34 -1.43 -1.84", "O -0.35 2.44 1.04", "O 2.05 0.49 1.58", "O 1.82 1.78 -1.20", "O -1.23 -0.98 -3.09", "O -0.84 -2.77 -1.14"]}, "Bader_charges_and_volumes_in_HSE06": "Zr +2.70 e and 11.7 Å³; O -0.61 e and 12.7 Å³; O -0.92 e and 13.6 Å³; the perfect host's O -1.68 e and 18.2 Å³; the perfect host's Si +3.35 e and 2.7 Å³", "elastic_dipole_eV": {"HSE06": [3.1, 7.5, 8.1, 0.1, 2.9, 0.1], "DD-r²SCAN": [4.0, 8.5, 9.5, -0.1, 2.9, 0.0], "r²SCAN": [4.4, 8.7, 9.7, 0.0, 2.8, -0.2]}, "relaxation_volume_Å3": {"HSE06": 30.7, "DD-r²SCAN": 31.9, "r²SCAN": 31.1}, "slopes_of_the_formation_energy": {"meV_per_%_of_biaxial_strain": {"(0 0 1)": {"HSE06": -95, "DD-r²SCAN": -110, "r²SCAN": -108}}, "meV_per_%_of_strain_under_uniaxial_stress": {"[1 0 0]": {"HSE06": -22, "DD-r²SCAN": -22, "r²SCAN": -20}, "[1 1 0]": {"HSE06": -49, "DD-r²SCAN": -49, "r²SCAN": -47}, "[0 1 0]": {"HSE06": -65, "DD-r²SCAN": -70, "r²SCAN": -68}}}}, {"charge": -1, "net_spin_μB": 1, "structure_in_HSE06": {"point_group_within_0.04_Å": "1", "in_words": "One Zr has 5 O at 1.96 to 2.06 Å, and lies 0.27 Å from a site of Si, which in the perfect crystal has 4 neighbours at a mean 1.61 Å. One O lies between the sites, with 1 Si at 1.79 Å, 1 O at 2.04 Å and 1 Zr at 2.06 Å. One O lies between the sites, with 1 Si at 1.68 Å and 1 Zr at 2.06 Å. A site of O, which in the perfect crystal has 2 neighbours at a mean 1.61 Å, is empty, with 1 Zr at 1.36 Å and 1 Si at 1.71 Å from its middle. The host's other largest moves are O by 0.53 Å, O by 0.48 Å, O by 0.38 Å and O by 0.35 Å. The largest moments, in μB, are 0.55 on O and 0.42 on O.", "nearest_atoms_Å": ["Zr 0.65 0.97 0.45", "O 0.25 -1.05 0.37", "O -0.82 0.25 -0.79", "Si -0.32 -1.27 -1.31", "O 1.84 1.82 -0.85", "O -0.38 2.38 1.34", "O 1.96 0.46 1.84", "O -1.16 -1.09 -2.77", "O -1.00 -2.73 -0.90", "O -1.21 3.15 3.69"]}, "Bader_charges_and_volumes_in_HSE06": "Zr +2.71 e and 11.2 Å³; O -1.08 e and 14.0 Å³; O -1.21 e and 15.8 Å³", "elastic_dipole_eV": {"HSE06": [2.8, 10.4, 6.8, 1.3, 2.4, -0.5], "DD-r²SCAN": [3.2, 11.6, 7.4, 1.4, 2.7, -1.1], "r²SCAN": [3.7, 11.8, 7.8, 1.4, 2.1, -1.5]}, "relaxation_volume_Å3": {"HSE06": 33.3, "DD-r²SCAN": 33.0, "r²SCAN": 32.6}, "relaxation_volume_with_the_Fermi_level_at_the_conduction_band_Å3": {"HSE06": 16.5, "DD-r²SCAN": 12.3, "r²SCAN": 17.7}, "slopes_of_the_formation_energy": {"meV_per_%_of_biaxial_strain": {"(0 0 1)": {"HSE06": -122, "DD-r²SCAN": -136, "r²SCAN": -137}}, "meV_per_%_of_strain_under_uniaxial_stress": {"[1 0 0]": {"HSE06": -14, "DD-r²SCAN": -4, "r²SCAN": -5}, "[1 1 0]": {"HSE06": -68, "DD-r²SCAN": -65, "r²SCAN": -62}, "[0 1 0]": {"HSE06": -93, "DD-r²SCAN": -106, "r²SCAN": -105}}}}, {"charge": -2, "net_spin_μB": 0, "structure_in_HSE06": {"point_group_within_0.1_Å": "1", "in_words": "One Zr has 5 O at 1.94 to 2.05 Å, and lies 0.53 Å from a site of Si, which in the perfect crystal has 4 neighbours at a mean 1.61 Å. One O lies between the sites, with 2 Si at 1.62 to 1.64 Å. One Si has 4 O at 1.56 to 1.64 Å, and lies 0.51 Å from a site of Si, which in the perfect crystal has 4 neighbours at a mean 1.61 Å. A site of O, which in the perfect crystal has 2 neighbours at a mean 1.61 Å, is empty, with 1 Si at 1.31 Å and 1 Si at 1.70 Å from its middle. A site of O, which in the perfect crystal has 2 neighbours at a mean 1.61 Å, is empty, with 1 Zr at 1.24 Å and 1 Si at 2.10 Å from its middle. In all, the count of empty sites is 2, and that of guests and atoms off their own sites 5. The host's other largest moves are O by 0.54 Å, O by 0.50 Å, Si by 0.48 Å and O by 0.44 Å.", "nearest_atoms_Å": ["Zr -1.38 -0.74 1.38", "Si 0.89 0.07 -0.83", "O -0.35 0.38 0.07", "O 0.27 -1.70 1.73", "O 0.79 1.23 -1.98", "Si 1.42 -2.33 2.82", "Si -0.60 1.84 -2.55", "O 2.33 0.10 -0.07", "O 0.77 -1.37 -1.59", "O -1.60 0.58 2.83", "O -2.56 -2.27 2.00", "O -2.95 -0.22 0.16", "O -0.16 2.72 -3.82", "O -4.43 -3.90 2.68"]}, "Bader_charges_and_volumes_in_HSE06": "Zr +2.76 e and 11.0 Å³; O -1.67 e and 16.9 Å³; Si +3.33 e and 2.7 Å³", "elastic_dipole_eV": {"HSE06": [10.0, 7.4, 8.8, -2.0, 0.4, 8.1], "DD-r²SCAN": [9.8, 8.8, 8.7, -1.4, -0.6, 9.1], "r²SCAN": [9.6, 9.4, 8.6, -1.0, -1.4, 8.8]}, "relaxation_volume_Å3": {"HSE06": 43.8, "DD-r²SCAN": 40.6, "r²SCAN": 38.9}, "relaxation_volume_with_the_Fermi_level_at_the_conduction_band_Å3": {"HSE06": 10.1, "DD-r²SCAN": -0.7, "r²SCAN": 9.1}, "slopes_of_the_formation_energy": {"meV_per_%_of_biaxial_strain": {"(0 0 1)": {"HSE06": -161, "DD-r²SCAN": -172, "r²SCAN": -170}}, "meV_per_%_of_strain_under_uniaxial_stress": {"[1 0 0]": {"HSE06": -98, "DD-r²SCAN": -85, "r²SCAN": -76}, "[1 1 0]": {"HSE06": -138, "DD-r²SCAN": -160, "r²SCAN": -162}, "[0 1 0]": {"HSE06": 5, "DD-r²SCAN": 25, "r²SCAN": 24}}}}], "levels": [{"transition": "(0/-1)", "above_the_valence_band_eV": {"HSE06": 3.67, "DD-r²SCAN": 5.29, "r²SCAN": 2.65}, "growth_of_its_distance_from_the_valence_band_meV_per_GPa": {"HSE06": 16, "DD-r²SCAN": 7, "r²SCAN": 9}, "growth_of_its_distance_from_the_conduction_band_meV_per_GPa": {"HSE06": 89, "DD-r²SCAN": 122, "r²SCAN": 84}}, {"transition": "(-1/-2)", "above_the_valence_band_eV": {"HSE06": 4.07, "DD-r²SCAN": 5.81, "r²SCAN": 3.35}, "growth_of_its_distance_from_the_valence_band_meV_per_GPa": {"HSE06": 65, "DD-r²SCAN": 48, "r²SCAN": 40}, "growth_of_its_distance_from_the_conduction_band_meV_per_GPa": {"HSE06": 40, "DD-r²SCAN": 81, "r²SCAN": 53}}], "agreement_of_the_methods": "Each of the defect's volumes and slopes has 3 methods. Of the 21 that aren't close to zero, they differ on the sign of 1 (the volume of the charge -2 at the conduction band), and their range is a median 14% of the largest size. They agree on the order of the charges' volumes.", "series_in_HSE06": {"hydrostatic_pressure": {"volume_change_%": [-1.5, 0.0, 1.5], "pressure_GPa": [0.52, 0.0, -0.45], "band_gap_eV": [7.754, 7.702, 7.649], "charge_0": {"change_in_formation_energy_meV": [96, 0, -87], "mean_distance_from_Zr_to_its_4_nearest_O_Å": [1.958, 1.959, 1.959], "mean_distance_from_O_to_its_1_nearest_O_Å": [1.473, 1.472, 1.472]}, "charge_-1": {"change_in_formation_energy_meV": [102, 0, -97], "mean_distance_from_Zr_to_its_5_nearest_O_Å": [2.001, 2.002, 2.002], "mean_distance_from_O_to_its_1_nearest_Si_Å": [1.732, 1.732, 1.732]}, "charge_-2": {"change_in_formation_energy_meV": [138, 0, -148], "mean_distance_from_Zr_to_its_5_nearest_O_Å": [2.001, 2.001, 2.001], "mean_distance_from_O_to_its_2_nearest_Si_Å": [1.627, 1.628, 1.627]}, "(0/-1)_above_the_valence_band_eV": [3.68, 3.673, 3.663], "(-1/-2)_above_the_valence_band_eV": [4.102, 4.066, 4.015]}, "biaxial_strain_on_(0 0 1)": {"strain_%": [-2.0, -1.0, 0.0, 1.0, 2.0], "stress_GPa": [-1.82, -0.88, 0.0, 0.78, 1.53], "volume_change_per_unit_strain": 1.85, "band_gap_eV": [7.834, 7.768, 7.702, 7.633, 7.55], "rise_of_the_valence_top_beyond_its_mean_slope_meV": [-1, -1, 0, 4, 21], "charge_0": {"change_in_formation_energy_meV": [202, 98, 0, -89, -166], "mean_distance_from_Zr_to_its_4_nearest_O_Å": [1.956, 1.957, 1.959, 1.96, 1.962], "mean_distance_from_O_to_its_1_nearest_O_Å": [1.468, 1.471, 1.472, 1.474, 1.473]}, "charge_-1": {"change_in_formation_energy_meV": [262, 126, 0, -118, -238], "mean_distance_from_Zr_to_its_5_nearest_O_Å": [2.0, 2.001, 2.002, 2.003, 2.003], "mean_distance_from_O_to_its_1_nearest_Si_Å": [1.734, 1.732, 1.732, 1.731, 1.73]}, "charge_-2": {"change_in_formation_energy_meV": [347, 170, 0, -184, -404], "mean_distance_from_Zr_to_its_5_nearest_O_Å": [1.999, 2.0, 2.001, 2.001, 2.004], "mean_distance_from_O_to_its_2_nearest_Si_Å": [1.626, 1.627, 1.628, 1.627, 1.628]}, "(0/-1)_above_the_valence_band_eV": [3.733, 3.701, 3.673, 3.645, 3.601], "(-1/-2)_above_the_valence_band_eV": [4.15, 4.11, 4.066, 3.999, 3.899]}, "uniaxial_stress_along_[1 0 0]_unless_another_is_named": {"strain_%": [-1.0, 0.0, 1.0], "stress_GPa": [-0.8, 0.0, 0.8], "volume_change_per_unit_strain": 0.89, "band_gap_eV": [7.733, 7.702, 7.657], "rise_of_the_valence_top_beyond_its_mean_slope_meV": [0, 0, 13], "charge_0": {"direction": ["[1 0 0]", null, "[0 1 0]"], "change_in_formation_energy_meV": [22, 0, -64], "mean_distance_from_Zr_to_its_4_nearest_O_Å": [1.958, 1.959, 1.959], "mean_distance_from_O_to_its_1_nearest_O_Å": [1.472, 1.472, 1.473]}, "charge_-1": {"direction": ["[1 0 0]", null, "[0 1 0]"], "change_in_formation_energy_meV": [14, 0, -101], "mean_distance_from_Zr_to_its_5_nearest_O_Å": [2.002, 2.002, 2.003], "mean_distance_from_O_to_its_1_nearest_Si_Å": [1.732, 1.732, 1.732]}, "charge_-2": {"direction": ["[0 1 0]", null, "[1 1 0]"], "change_in_formation_energy_meV": [0, 0, -168], "mean_distance_from_Zr_to_its_5_nearest_O_Å": [2.002, 2.001, 2.002], "mean_distance_from_O_to_its_2_nearest_Si_Å": [1.627, 1.628, 1.628]}, "(0/-1)_above_the_valence_band_eV": [3.665, 3.673, 3.636], "(-1/-2)_above_the_valence_band_eV": [4.052, 4.066, 3.999]}}, "run_times": ["HSE06 relaxation and search for lower states of the perfect supercell, in the DFT code (144 atoms): 24 s on one H200.", "HSE06 relaxation and search for lower states, in the DFT code, 3 runs (145 atoms): 25 to 31 s each on one H100.", "HSE06 relaxations and searches for lower states under strain of the perfect supercell, in the DFT code, 2 runs (144 atoms): 36 to 37 s each on one H100.", "HSE06 relaxations and searches for lower states under strain of the perfect supercell, in the DFT code, 3 runs (144 atoms): 38 to 68 s each on one H200.", "HSE06 relaxations and searches for lower states under strain, in the DFT code, 3 runs (145 atoms): 142 to 186 s each on one H100.", "DD-r²SCAN relaxation and search for lower states of the perfect supercell, in the DFT code (144 atoms): 47 s on one H200.", "DD-r²SCAN relaxation and search for lower states, in the DFT code, 3 runs (145 atoms): 39 to 58 s each on one H100.", "r²SCAN relaxation and search for lower states of the perfect supercell, in the DFT code (144 atoms): 97 s on 8 vCPUs (AMD EPYC).", "r²SCAN relaxation and search for lower states, in the DFT code, 3 runs (145 atoms): 157 to 304 s each on 8 vCPUs (AMD EPYC 9755)."]}